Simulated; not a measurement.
{"material": "F-43m AlSb(110) on I-42d ZnSnSb₂(110)", "family": "junctions of semiconductors and insulators", "design": {"substrate": "ZnSnSb2", "film": "AlSb", "fit": 1}, "method": "One abrupt interface between two stoichiometric slabs in vacuum, at 0 K, with the film strained to the substrate. Indices are on the axes of each space group's standard setting. Each crystal was relaxed beforehand in r²SCAN+rVV10 in VASP. The learned potential PET-MAD ranked its faces and endings, and with D3 chose the arrangement, and but for magnetic metals and some other magnets set the film's thinning and inner displacements and each slab's far face, which DFT holds as they are. r²SCAN+rVV10 in our DFT code (PAW, 480 eV, dipole correction) relaxed up to 6 Å on each side of the interface, and the same atoms of each slab alone, for up to three pairs of endings. The values are those of the pair with the highest work of separation less the cost of its two cuts, which is the potential's less what the bare slabs gain in DFT. Band edges are those of the unstrained bulk crystals in HSE06, plus any spin–orbit shift from r²SCAN in VASP, lined up by the atoms' potentials in each slab's middle, and followed to the interface along any field there.", "check_against_measurements": {"summary": "The valence offsets were compared with published measurements on 103 pairs, whatever face was measured, and the conduction offsets on 40, many of them derived from measured gaps. They were 0.91 and 0.93 eV off (root mean square). Half of the valence offsets were within 0.38 eV, but 19 missed by over 1 eV, and the worst by 3.9 eV. Sorted afterwards, those with a face that is said to be made neutral by a partly filled plane, or with a warning of a field, did no better than predicting no change, and those with a gap of over 6 eV were about 1.2 eV off. The work and the dipole are unchecked. About a fifth of the library was added after this comparison: most of its magnets, ordered alloys and semimetals, every crystal of over 24 atoms, and those with Pr, Nd or a noble gas.", "properties": {"valence offset": {"bar": "missed, with a mean error in a change of 0.92 eV, against a bar of 0.35 and 1.76 for predicting no change", "least_change_taken_as_resolved": "0.95 eV"}, "conduction offset": {"bar": "missed, with a mean error in a change of 0.70 eV, against a bar of 0.35 and 1.42 for predicting no change", "least_change_taken_as_resolved": "0.95 eV"}}}, "known_limit": "Our DFT code often warns that a k-mesh, which is shifted off Γ, lacks the crystal's symmetry. For 107 bulk crystals with that warning, the HSE06 gaps were within 0.1 eV of VASP's. Its effect on the slabs is untested.", "warnings": ["Nothing tests how far the two crystals would react in time, or whether this interface could be grown. Other faces, endings or oxygen contents can give very different values."], "caution": "Some of these results are doubtful; see the notes after them.", "substrate": {"formula": "ZnSnSb2", "space_group": "I-42d", "lattice_lengths_A": [6.287, 6.287, 12.616], "face": "(110)", "cells_in_the_ending": 1, "outer_planes_before_relaxing": "ZnSnSb₂, ZnSnSb₂ at 2.3 Å", "on_the_relaxed_bare_face": "each element's outermost atom lies at a depth of 0.0 Å for Sb, 0.8 Å for Sn and 0.8 Å for Zn", "hse06_gap_eV": 0.36, "r2scan_rvv10_gap_without_spin_orbit_coupling_eV": 0.23, "spin_orbit_coupling_included": true, "bare_ionisation_energy_eV": 4.61, "bare_electron_affinity_eV": 4.25}, "film": {"formula": "AlSb", "space_group": "F-43m", "lattice_lengths_A": [6.165, 6.165, 6.165], "face": "(110)", "cells_in_the_ending": 1, "outer_planes_before_relaxing": "AlSb, AlSb at 2.2 Å", "on_the_relaxed_bare_face": "each element's outermost atom lies at a depth of 0.0 Å for Sb and 0.8 Å for Al", "note": "The lattice lengths are the unstrained crystal's, and the bare levels the strained film's.", "hse06_gap_eV": 1.55, "r2scan_rvv10_gap_without_spin_orbit_coupling_eV": 1.45, "spin_orbit_coupling_included": true, "bare_ionisation_energy_eV": 5.17, "bare_electron_affinity_eV": 3.62}, "fit": "2 cells of AlSb(110) on 1 of ZnSnSb₂(110), with [1-1-2] along [1-11], in 56.1 Å² and 84 atoms; the film is strained by +2.3% and +2.0% in the plane and −1.3% along its normal", "values": {"valence_offset_eV": -0.58, "conduction_offset_eV": 0.61, "work_of_separation_J_per_m2": 1.39, "shortest_distance_across_A": 2.62, "interface_dipole_eV": -0.02, "alignment": "straddling (type I), with the lower conduction edge in ZnSnSb₂ and the higher valence edge in ZnSnSb₂"}, "standard_errors": {}, "definitions": {"valence_offset_eV": "The film's valence edge less the substrate's.", "conduction_offset_eV": "The film's conduction edge less the substrate's.", "work_of_separation_J_per_m2": "The energy to part the interface into two relaxed slabs, with the film still strained.", "shortest_distance_across_A": "The shortest distance between an atom of the substrate and one of the film.", "interface_dipole_eV": "How far joining raises the film's levels against the substrate's, from where a common vacuum level puts them."}, "search": ["the learned potential PET-MAD, with D3's dispersion, relaxed 32 placings, and has a work of separation of 1.41 J/m² for this one", "ZnSnSb₂ ends, before relaxing and in one cell of its face, in ZnSnSb₂, ZnSnSb₂ at 2.3 Å", "AlSb ends, before relaxing and in one cell of its face, in AlSb, AlSb at 2.2 Å"], "other_endings": [], "bonding": "shortest distance across 2.62 Å (Sb–Zn, the film's atom first); contacts within 1.17 times their covalent radii and 0.7 Å of both atoms' shortest: Sb–Zn 1.8 per nm² at 2.62 Å, Al–Sb 3.6 per nm² at 2.65–2.68 Å, Sb–Sn 1.8 per nm² at 2.84 Å", "structure": {"cell_A": [[7.717, 0.0, 0.0], [-2.595, 7.268, 0.0], [0.0, 0.0, 57.6]], "symbols": "Sb Zn Sn Sb Sb Zn Sn Sb Sb Zn Sn Sb Sb Zn Sn Sb Sb Zn Sn Sb Sb Zn Sn Sb Sb Zn Sn Sb Sb Zn Sn Sb Sb Zn Sn Sb Sb Zn Sn Sb Al Sb Al Sb Al Sb Al Sb Al Sb Al Sb Al Sb Al Sb Al Sb Al Sb Al Sb Al Sb Al Sb Al Sb Al Sb Al Sb Al Sb Al Sb Al Sb Al Sb Al Sb Al Sb", "substrate_atoms": 40, "positions_from_the_learned_potential_A": [[3.66, 2.76, 6.8], [3.43, 0.21, 7.56], [6.1, 3.93, 7.55], [-1.46, 6.55, 6.75], [2.65, 6.46, 9.14], [-2.51, 7.2, 9.1], [2.55, 3.64, 9.24], [-0.06, 2.57, 9.4], [-1.38, 6.27, 11.33], [-1.3, 3.63, 11.47], [3.86, 0.0, 11.47], [3.92, 2.82, 11.59], [0.06, 2.82, 13.57], [2.56, 3.63, 13.69], [0.0, 0.0, 13.69], [2.48, 6.26, 13.81], [3.78, 2.63, 15.8], [1.26, 7.27, 15.91], [-1.3, 3.63, 15.91], [-1.24, 6.46, 16.03], [2.62, 6.46, 18.02], [0.0, 0.0, 18.14], [2.56, 3.63, 18.14], [-0.08, 2.63, 18.26], [-1.37, 6.26, 20.24], [-1.3, 3.63, 20.36], [3.86, 0.0, 20.36], [3.92, 2.82, 20.48], [0.06, 2.82, 22.45], [2.56, 3.64, 22.57], [5.12, 7.27, 22.57], [2.48, 6.26, 22.69], [3.78, 2.62, 24.66], [1.28, 7.25, 24.81], [6.41, 3.65, 24.77], [-1.23, 6.47, 24.9], [2.57, 6.5, 26.95], [5.1, 7.18, 27.02], [2.58, 3.69, 26.99], [-0.04, 2.58, 27.07], [3.5, 0.23, 50.08], [-1.4, 6.4, 50.85], [-2.55, 7.22, 48.57], [0.06, 2.66, 48.47], [1.27, 7.25, 46.34], [-1.28, 6.33, 46.36], [-2.58, 7.24, 44.19], [0.03, 2.68, 44.19], [1.28, 7.24, 42.04], [-1.27, 6.32, 42.04], [-2.58, 7.24, 39.89], [0.03, 2.68, 39.89], [1.28, 7.24, 37.74], [-1.27, 6.32, 37.74], [-2.58, 7.24, 35.59], [0.03, 2.68, 35.59], [1.28, 7.24, 33.44], [-1.26, 6.32, 33.44], [-2.56, 7.23, 31.29], [0.04, 2.67, 31.3], [1.26, 7.19, 29.16], [-1.29, 6.36, 29.12], [6.06, 3.86, 50.08], [3.76, 2.76, 50.85], [2.61, 3.59, 48.57], [2.62, 6.29, 48.47], [-1.29, 3.62, 46.34], [3.88, 2.7, 46.36], [2.58, 3.61, 44.19], [2.59, 6.32, 44.19], [-1.28, 3.61, 42.04], [3.89, 2.68, 42.04], [2.58, 3.61, 39.89], [2.59, 6.32, 39.89], [-1.28, 3.61, 37.74], [3.89, 2.68, 37.74], [2.58, 3.61, 35.59], [2.59, 6.32, 35.59], [-1.28, 3.61, 33.44], [3.9, 2.68, 33.45], [2.56, 3.63, 31.34], [2.6, 6.33, 31.3], [-1.27, 3.69, 29.2], [3.94, 2.65, 29.25]], "relaxed_positions_A": [[3.66, 2.76, 6.8], [3.43, 0.21, 7.56], [6.1, 3.93, 7.55], [-1.46, 6.55, 6.75], [2.65, 6.46, 9.14], [-2.51, 7.2, 9.1], [2.55, 3.64, 9.24], [-0.06, 2.57, 9.4], [-1.38, 6.27, 11.33], [-1.3, 3.63, 11.47], [3.86, 0.0, 11.47], [3.92, 2.82, 11.59], [0.06, 2.82, 13.57], [2.56, 3.63, 13.69], [0.0, 0.0, 13.69], [2.48, 6.26, 13.81], [3.78, 2.63, 15.8], [1.26, 7.27, 15.91], [-1.3, 3.63, 15.91], [-1.24, 6.46, 16.03], [2.62, 6.46, 18.02], [0.0, 0.0, 18.14], [2.56, 3.63, 18.14], [-0.08, 2.63, 18.26], [-1.37, 6.26, 20.24], [-1.3, 3.63, 20.36], [3.86, 0.0, 20.36], [3.92, 2.82, 20.48], [0.06, 2.81, 22.45], [2.56, 3.65, 22.57], [5.12, 7.25, 22.57], [2.48, 6.28, 22.7], [3.78, 2.63, 24.66], [1.28, 7.25, 24.81], [6.41, 3.64, 24.77], [-1.24, 6.46, 24.91], [2.56, 6.5, 26.96], [5.1, 7.17, 27.03], [2.58, 3.69, 26.98], [-0.04, 2.58, 27.07], [3.5, 0.23, 50.1], [-1.39, 6.4, 50.87], [-2.54, 7.22, 48.6], [0.07, 2.66, 48.5], [1.28, 7.25, 46.36], [-1.27, 6.33, 46.38], [-2.57, 7.24, 44.22], [0.04, 2.68, 44.22], [1.29, 7.24, 42.06], [-1.26, 6.32, 42.06], [-2.57, 7.24, 39.91], [0.04, 2.68, 39.91], [1.29, 7.24, 37.76], [-1.26, 6.32, 37.76], [-2.57, 7.24, 35.61], [0.04, 2.68, 35.61], [1.29, 7.24, 33.46], [-1.26, 6.32, 33.47], [-2.56, 7.23, 31.31], [0.04, 2.67, 31.31], [1.26, 7.19, 29.16], [-1.29, 6.35, 29.14], [6.07, 3.86, 50.1], [3.77, 2.76, 50.87], [2.61, 3.59, 48.6], [2.63, 6.29, 48.5], [-1.28, 3.61, 46.36], [3.88, 2.7, 46.38], [2.59, 3.61, 44.22], [2.6, 6.32, 44.22], [-1.27, 3.61, 42.06], [3.9, 2.68, 42.06], [2.59, 3.61, 39.91], [2.6, 6.32, 39.91], [-1.27, 3.61, 37.76], [3.9, 2.68, 37.76], [2.59, 3.61, 35.61], [2.6, 6.32, 35.61], [-1.27, 3.61, 33.46], [3.9, 2.68, 33.47], [2.57, 3.63, 31.34], [2.6, 6.33, 31.32], [-1.26, 3.68, 29.2], [3.94, 2.65, 29.25]], "largest_force_eV_per_A": 0.01}, "notes_on_the_results": {"warnings": ["r²SCAN all but closes ZnSnSb₂'s gap, so its edges are less sure."]}, "run_times": ["structure search with the learned potential PET-MAD and D3 (84 atoms): 116 s on 16 vCPUs (Intel Xeon).", "r²SCAN+rVV10 potentials and edges of a bulk crystal in our DFT code, 2 runs (2 to 8 atoms): 8 to 10 s each on 16 vCPUs (AMD EPYC).", "HSE06 band edges of a bulk crystal in our DFT code, 2 runs (2 to 8 atoms): 15 to 34 s each on 16 vCPUs (AMD EPYC, Intel Xeon).", "r²SCAN+rVV10 relaxation of a slab in our DFT code, 3 runs (40 to 84 atoms): 24 to 93 s each on 16 vCPUs (AMD EPYC, Intel Xeon).", "r²SCAN+rVV10 single point of a slab in our DFT code, 3 runs (40 to 84 atoms): 24 to 128 s each on 16 vCPUs (AMD EPYC)."]}